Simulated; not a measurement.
{"material": "F-43m SiC(111)B on Pmc2₁ InGaN₂(100) [wurtzite (11-20)]", "family": "junctions of semiconductors and insulators", "design": {"substrate": "InGaN2", "film": "SiC", "fit": 1}, "method": "One abrupt interface between two stoichiometric slabs in vacuum, at 0 K, with the film strained to the substrate. Indices are on the axes of each space group's standard setting. Each crystal was relaxed beforehand in r²SCAN+rVV10 in VASP. The learned potential PET-MAD ranked its faces and endings, and with D3 chose the arrangement, and but for magnetic metals and some other magnets set the film's thinning and inner displacements and each slab's far face, which DFT holds as they are. r²SCAN+rVV10 in our DFT code (PAW, 480 eV, dipole correction) relaxed up to 6 Å on each side of the interface, and the same atoms of each slab alone, for up to three pairs of endings. The values are those of the pair with the highest work of separation less the cost of its two cuts, which is the potential's less what the bare slabs gain in DFT. Band edges are those of the unstrained bulk crystals in HSE06, plus any spin–orbit shift from r²SCAN in VASP, lined up by the atoms' potentials in each slab's middle, and followed to the interface along any field there.", "check_against_measurements": {"summary": "The valence offsets were compared with published measurements on 103 pairs, whatever face was measured, and the conduction offsets on 40, many of them derived from measured gaps. They were 0.91 and 0.93 eV off (root mean square). Half of the valence offsets were within 0.38 eV, but 19 missed by over 1 eV, and the worst by 3.9 eV. Sorted afterwards, those with a face that is said to be made neutral by a partly filled plane, or with a warning of a field, did no better than predicting no change, and those with a gap of over 6 eV were about 1.2 eV off. The work and the dipole are unchecked. About a fifth of the library was added after this comparison: most of its magnets, ordered alloys and semimetals, every crystal of over 24 atoms, and those with Pr, Nd or a noble gas.", "properties": {"valence offset": {"bar": "missed, with a mean error in a change of 0.92 eV, against a bar of 0.35 and 1.76 for predicting no change", "least_change_taken_as_resolved": "0.95 eV"}, "conduction offset": {"bar": "missed, with a mean error in a change of 0.70 eV, against a bar of 0.35 and 1.42 for predicting no change", "least_change_taken_as_resolved": "0.95 eV"}}}, "known_limit": "Our DFT code often warns that a k-mesh, which is shifted off Γ, lacks the crystal's symmetry. For 107 bulk crystals with that warning, the HSE06 gaps were within 0.1 eV of VASP's. Its effect on the slabs is untested.", "warnings": ["Under this face, InGaN₂'s ordered cell has planes with unlike shares of In and Ga, where a random alloy's are alike. So its bare levels and the values belong to this ordering and ending, and needn't be the alloy's.", "InGaN₂ is a small ordered cell, which stands for a crystal whose mixed atoms are usually disordered. Its gap and band edges may differ from a random one's by a few tenths of an eV.", "Nothing tests how far the two crystals would react in time, or whether this interface could be grown. Other faces, endings or oxygen contents can give very different values."], "caution": "Some of these results are doubtful; see the notes after them.", "substrate": {"formula": "InGaN2", "space_group": "Pmc2_1", "lattice_lengths_A": [3.341, 5.848, 5.45], "face": "(100)", "cells_in_the_ending": 1, "outer_planes_before_relaxing": "Ga₂N₂, In₂N₂ at 1.7 Å", "on_the_relaxed_bare_face": "each element's outermost atom lies at a depth of 0.0 Å for N, 0.3 Å for Ga and 1.6 Å for In", "hse06_gap_eV": 1.59, "r2scan_rvv10_gap_without_spin_orbit_coupling_eV": 0.82, "spin_orbit_coupling_included": true, "bare_ionisation_energy_eV": 6.71, "bare_electron_affinity_eV": 5.11}, "film": {"formula": "SiC", "space_group": "F-43m", "lattice_lengths_A": [4.35, 4.35, 4.35], "face": "(111)B", "cells_in_the_ending": 4, "outer_planes_before_relaxing": "C₃, Si₄ at 0.6 Å, C₄ at 2.5 Å", "on_the_relaxed_bare_face": "each element's outermost atom lies at a depth of 0.0 Å for C and 0.5 Å for Si", "note": "The lattice lengths are the unstrained crystal's, and the bare levels the strained film's.", "hse06_gap_eV": 2.22, "r2scan_rvv10_gap_without_spin_orbit_coupling_eV": 1.68, "spin_orbit_coupling_included": false, "bare_ionisation_energy_eV": 7.07, "bare_electron_affinity_eV": 4.85}, "fit": "8 cells of SiC(111)B on 2 of InGaN₂(100), with [10-1] along [010], in 63.7 Å² and 256 atoms; the film is strained by +2.3% and −4.9% in the plane and +0.4% along its normal", "values": {"valence_offset_eV": 0.55, "conduction_offset_eV": 1.18, "work_of_separation_J_per_m2": 3.04, "shortest_distance_across_A": 1.52, "interface_dipole_eV": 0.92, "alignment": "staggered (type II), with the lower conduction edge in InGaN₂ and the higher valence edge in SiC"}, "standard_errors": {}, "definitions": {"valence_offset_eV": "The film's valence edge less the substrate's.", "conduction_offset_eV": "The film's conduction edge less the substrate's.", "work_of_separation_J_per_m2": "The energy to part the interface into two relaxed slabs, with the film still strained.", "shortest_distance_across_A": "The shortest distance between an atom of the substrate and one of the film.", "interface_dipole_eV": "How far joining raises the film's levels against the substrate's, from where a common vacuum level puts them."}, "search": ["the learned potential PET-MAD, with D3's dispersion, relaxed 64 placings of 4 pairs of endings, and has a work of separation of 2.87 J/m² for this one", "InGaN₂ ends, before relaxing and in one cell of its face, in Ga₂N₂, In₂N₂ at 1.7 Å", "SiC(111)B is made neutral by a partly filled outer plane, and ends, before relaxing and in 4 cells of its face, in C₃, Si₄ at 0.6 Å, C₄ at 2.5 Å", "InGaN₂'s indices are on its ordered cell's axes, and its (100) is the (11-20) face of its parent wurtzite"], "other_endings": ["in the same DFT with InGaN₂ ending in In₂N₂, Ga₂N₂ at 1.7 Å, which ranks 0.36 J/m² behind: valence offset +0.14 eV, conduction offset +0.77 eV, dipole +1.68 eV and work of separation 2.67 J/m², with a bare ionisation energy of 5.53 eV for InGaN₂ and C–N nearest across (its joined cell's furthest atom, of N, moved 0.42 Å; less sure, for a field in a slab and states deep in a bare slab's gap)", "in the same DFT with InGaN₂ ending in In₂N₂, Ga₂N₂ at 1.7 Å and SiC ending in Si, C₄ at 1.9 Å, Si₄ at 2.5 Å, which ranks 0.39 J/m² behind: valence offset −0.22 eV, conduction offset +0.41 eV, dipole −0.07 eV and work of separation 2.46 J/m², with a bare ionisation energy of 5.53 eV for InGaN₂, a bare ionisation energy of 5.68 eV for SiC and Si–N nearest across (its joined cell's furthest atom, of Si, moved 1.95 Å; less sure, for a field in a slab, states deep in a bare slab's gap, a rearranged joined cell and a rearranged bare slab)"], "bonding": "shortest distance across 1.52 Å (C–N, the film's atom first); contacts within 1.17 times their covalent radii and 0.7 Å of both atoms' shortest: C–N 4.7 per nm² at 1.52–1.53 Å, C–Ga 4.7 per nm² at 2.00–2.10 Å, Si–N 1.6 per nm² at 2.09 Å, Si–Ga 4.7 per nm² at 2.70–2.72 Å", "structure": {"cell_A": [[0.0, 5.848, 0.0], [-10.899, 0.0, 0.0], [0.0, 0.0, 60.48]], "symbols": "In In N N Ga Ga N N In In N N Ga Ga N N In In N N Ga Ga N N In In N N Ga Ga N N In In N N Ga Ga N N In In N N Ga Ga N N In In N N Ga Ga N N In In N N Ga Ga N N In In N N Ga Ga N N In In N N Ga Ga N N In In N N Ga Ga N N In In N N Ga Ga N N In In N N Ga Ga N N In In N N Ga Ga N N C Si Si Si Si C C C C Si Si Si Si C C C C Si Si Si Si C C C C Si Si Si Si C C C C Si Si Si Si C C C C Si Si Si Si C C C C Si Si Si Si C C C C Si Si Si Si C C C C Si Si Si Si C C C C Si Si Si Si C C C C Si Si Si Si C C C C Si Si Si Si C C C C Si Si Si Si C C C C Si Si Si Si C C C C Si Si Si Si C C C C Si Si Si Si C C C C Si Si Si Si C C C C Si Si Si Si C C C", "substrate_atoms": 112, "positions_from_the_learned_potential_A": [[-5.34, 4.96, 7.67], [-2.61, 0.89, 7.67], [-3.28, 4.76, 7.57], [-0.56, 1.09, 7.56], [-2.72, 3.87, 9.18], [-5.45, 1.98, 9.18], [-0.78, 3.75, 9.17], [-3.5, 2.1, 9.17], [-5.45, 4.83, 10.88], [-2.72, 1.01, 10.88], [-3.27, 4.77, 10.88], [-0.55, 1.08, 10.88], [-2.72, 3.86, 12.54], [-5.44, 1.99, 12.54], [-0.77, 3.76, 12.54], [-3.5, 2.09, 12.54], [-5.45, 4.84, 14.21], [-2.72, 1.01, 14.21], [-3.28, 4.77, 14.21], [-0.55, 1.08, 14.21], [-2.72, 3.86, 15.88], [-5.44, 1.99, 15.88], [-0.77, 3.76, 15.88], [-3.5, 2.09, 15.88], [-5.45, 4.84, 17.55], [-2.72, 1.01, 17.55], [-3.28, 4.77, 17.55], [-0.55, 1.08, 17.55], [-2.72, 3.86, 19.22], [-5.44, 1.99, 19.22], [-0.77, 3.76, 19.22], [-3.5, 2.09, 19.22], [-5.45, 4.84, 20.89], [-2.72, 1.01, 20.89], [-3.28, 4.77, 20.89], [-0.55, 1.08, 20.89], [-2.72, 3.86, 22.57], [-5.44, 1.99, 22.57], [-0.77, 3.76, 22.57], [-3.5, 2.09, 22.57], [-5.45, 4.84, 24.24], [-2.72, 1.01, 24.24], [-3.28, 4.77, 24.24], [-0.55, 1.08, 24.24], [-2.7, 3.85, 25.84], [-5.43, 1.97, 25.86], [-0.76, 3.78, 25.94], [-3.49, 2.08, 25.96], [-5.46, 4.79, 27.63], [-2.68, 1.0, 27.6], [-3.33, 4.81, 27.43], [-0.53, 1.09, 27.51], [-2.77, 3.95, 29.0], [-5.41, 1.84, 29.09], [-0.87, 3.79, 29.36], [-3.47, 2.12, 29.34], [-10.79, 4.96, 7.67], [-8.06, 0.89, 7.67], [-8.73, 4.76, 7.57], [-6.01, 1.09, 7.56], [-8.17, 3.87, 9.18], [-10.9, 1.98, 9.18], [-6.23, 3.75, 9.17], [-8.95, 2.1, 9.17], [-10.9, 4.83, 10.88], [-8.17, 1.01, 10.88], [-8.72, 4.77, 10.88], [-6.0, 1.08, 10.88], [-8.17, 3.86, 12.54], [-10.89, 1.99, 12.54], [-6.22, 3.76, 12.54], [-8.95, 2.09, 12.54], [-10.9, 4.84, 14.21], [-8.17, 1.01, 14.21], [-8.73, 4.77, 14.21], [-6.0, 1.08, 14.21], [-8.17, 3.86, 15.88], [-10.89, 1.99, 15.88], [-6.22, 3.76, 15.88], [-8.95, 2.09, 15.88], [-10.9, 4.84, 17.55], [-8.17, 1.01, 17.55], [-8.73, 4.77, 17.55], [-6.0, 1.08, 17.55], [-8.17, 3.86, 19.22], [-10.89, 1.99, 19.22], [-6.22, 3.76, 19.22], [-8.95, 2.09, 19.22], [-10.9, 4.84, 20.89], [-8.17, 1.01, 20.89], [-8.73, 4.77, 20.89], [-6.0, 1.08, 20.89], [-8.17, 3.86, 22.57], [-10.89, 1.99, 22.57], [-6.22, 3.76, 22.57], [-8.95, 2.09, 22.57], [-10.9, 4.84, 24.24], [-8.17, 1.01, 24.24], [-8.73, 4.77, 24.24], [-6.0, 1.08, 24.24], [-8.17, 3.86, 25.86], [-10.88, 2.0, 25.86], [-6.22, 3.74, 25.95], [-8.94, 2.08, 25.95], [-0.01, 4.84, 27.66], [-8.2, 1.03, 27.64], [-8.73, 4.8, 27.5], [-6.03, 1.01, 27.52], [-8.2, 3.96, 29.11], [-0.07, 1.95, 29.17], [-6.22, 3.59, 29.33], [-8.98, 2.17, 29.35], [-7.03, 1.94, 52.92], [-6.25, 0.63, 51.78], [-8.64, 1.94, 51.81], [-6.25, 3.26, 51.78], [-8.91, 4.87, 51.2], [-7.95, 3.42, 50.92], [-5.22, 1.94, 50.92], [-7.95, 0.47, 50.92], [-5.22, 4.87, 51.44], [-5.21, 1.95, 49.06], [-7.92, 3.4, 49.06], [-5.19, 4.87, 49.23], [-7.92, 0.49, 49.06], [-6.95, 4.87, 48.49], [-9.71, 0.5, 48.49], [-6.98, 1.95, 48.45], [-9.71, 3.39, 48.49], [-9.67, 0.48, 46.59], [-6.95, 4.87, 46.59], [-9.67, 3.41, 46.59], [-6.95, 1.95, 46.59], [-6.01, 0.48, 45.95], [-8.74, 1.95, 45.95], [-6.01, 3.41, 45.95], [-8.74, 4.87, 45.95], [-8.76, 1.95, 44.07], [-6.04, 0.48, 44.07], [-8.76, 4.87, 44.07], [-6.04, 3.41, 44.07], [-5.1, 1.95, 43.43], [-7.83, 3.41, 43.43], [-5.1, 4.87, 43.43], [-7.83, 0.48, 43.43], [-7.85, 3.41, 41.55], [-5.13, 1.95, 41.55], [-7.85, 0.48, 41.55], [-5.13, 4.87, 41.55], [-9.64, 0.48, 40.91], [-6.92, 4.87, 40.91], [-9.64, 3.41, 40.91], [-6.92, 1.95, 40.91], [-6.95, 4.87, 39.03], [-4.22, 3.41, 39.03], [-6.95, 1.95, 39.03], [-4.22, 0.48, 39.03], [-8.74, 1.95, 38.39], [-6.01, 0.48, 38.39], [-8.74, 4.87, 38.39], [-6.01, 3.41, 38.39], [-6.04, 0.48, 36.51], [-8.76, 1.95, 36.51], [-6.04, 3.41, 36.51], [-8.76, 4.87, 36.51], [-7.81, 3.41, 35.88], [-5.09, 1.94, 35.85], [-7.82, 0.49, 35.87], [-5.09, 4.87, 35.87], [-5.06, 1.94, 33.98], [-7.78, 3.4, 34.02], [-5.06, 4.87, 34.01], [-7.82, 0.49, 34.01], [-6.85, 4.89, 33.42], [-4.14, 3.42, 33.36], [-6.85, 1.94, 33.33], [-4.12, 0.47, 33.31], [-9.6, 0.47, 31.44], [-6.94, 4.97, 31.58], [-3.88, 0.43, 31.48], [-6.88, 1.89, 31.45], [-8.69, 1.96, 30.81], [-5.94, 3.56, 30.84], [-8.64, 4.84, 30.85], [-1.58, 4.86, 52.92], [-0.8, 3.55, 51.78], [-3.19, 4.87, 51.81], [-0.8, 0.33, 51.78], [-3.46, 1.94, 51.2], [-2.5, 0.5, 50.92], [-10.67, 4.87, 50.92], [-2.5, 3.39, 50.92], [-10.67, 1.94, 51.44], [-10.66, 4.87, 49.06], [-2.47, 0.48, 49.06], [-10.64, 1.95, 49.23], [-2.47, 3.41, 49.06], [-1.5, 1.95, 48.49], [-4.26, 3.42, 48.49], [-1.53, 4.87, 48.45], [-4.26, 0.47, 48.49], [-4.22, 3.41, 46.59], [-1.5, 1.95, 46.59], [-4.22, 0.48, 46.59], [-1.5, 4.87, 46.59], [-0.56, 3.41, 45.95], [-3.29, 4.87, 45.95], [-0.56, 0.48, 45.95], [-3.29, 1.95, 45.95], [-3.31, 4.87, 44.07], [-0.59, 3.41, 44.07], [-3.31, 1.95, 44.07], [-0.59, 0.48, 44.07], [-10.55, 4.87, 43.43], [-2.38, 0.48, 43.43], [-10.55, 1.95, 43.43], [-2.38, 3.41, 43.43], [-2.4, 0.48, 41.55], [-10.58, 4.87, 41.55], [-2.4, 3.41, 41.55], [-10.58, 1.95, 41.55], [-4.19, 3.41, 40.91], [-1.47, 1.95, 40.91], [-4.19, 0.48, 40.91], [-1.47, 4.87, 40.91], [-1.5, 1.95, 39.03], [-9.67, 0.48, 39.03], [-1.5, 4.87, 39.03], [-9.67, 3.41, 39.03], [-3.29, 4.87, 38.39], [-0.56, 3.41, 38.39], [-3.29, 1.95, 38.39], [-0.56, 0.48, 38.39], [-0.59, 3.41, 36.51], [-3.31, 4.87, 36.51], [-0.59, 0.48, 36.51], [-3.31, 1.95, 36.51], [-2.37, 0.48, 35.85], [-10.54, 4.87, 35.87], [-2.37, 3.41, 35.86], [-10.54, 1.94, 35.88], [-10.54, 4.88, 33.99], [-2.3, 0.44, 33.96], [-10.52, 1.93, 34.02], [-2.33, 3.44, 33.97], [-1.41, 1.95, 33.39], [-9.57, 0.48, 33.33], [-1.37, 4.85, 33.25], [-9.56, 3.4, 33.45], [-4.13, 3.47, 31.51], [-1.35, 1.98, 31.56], [-9.56, 3.42, 31.64], [-1.2, 4.7, 31.11], [-3.12, 4.82, 30.77], [-0.42, 0.61, 30.75], [-3.2, 2.0, 30.82]], "relaxed_positions_A": [[-5.34, 4.96, 7.67], [-2.61, 0.89, 7.67], [-3.28, 4.76, 7.57], [-0.56, 1.09, 7.56], [-2.72, 3.87, 9.18], [-5.45, 1.98, 9.18], [-0.78, 3.75, 9.17], [-3.5, 2.1, 9.17], [-5.45, 4.83, 10.88], [-2.72, 1.01, 10.88], [-3.27, 4.77, 10.88], [-0.55, 1.08, 10.88], [-2.72, 3.86, 12.54], [-5.44, 1.99, 12.54], [-0.77, 3.76, 12.54], [-3.5, 2.09, 12.54], [-5.45, 4.84, 14.21], [-2.72, 1.01, 14.21], [-3.28, 4.77, 14.21], [-0.55, 1.08, 14.21], [-2.72, 3.86, 15.88], [-5.44, 1.99, 15.88], [-0.77, 3.76, 15.88], [-3.5, 2.09, 15.88], [-5.45, 4.84, 17.55], [-2.72, 1.01, 17.55], [-3.28, 4.77, 17.55], [-0.55, 1.08, 17.55], [-2.72, 3.86, 19.22], [-5.44, 1.99, 19.22], [-0.77, 3.76, 19.22], [-3.5, 2.09, 19.22], [-5.45, 4.84, 20.89], [-2.72, 1.01, 20.89], [-3.28, 4.77, 20.89], [-0.55, 1.08, 20.89], [-2.72, 3.86, 22.57], [-5.44, 1.99, 22.57], [-0.77, 3.76, 22.57], [-3.5, 2.09, 22.57], [-5.45, 4.84, 24.24], [-2.72, 1.01, 24.24], [-3.28, 4.77, 24.24], [-0.55, 1.08, 24.24], [-2.7, 3.86, 25.84], [-5.43, 1.96, 25.89], [-0.75, 3.78, 25.93], [-3.49, 2.09, 25.93], [-5.48, 4.74, 27.68], [-2.69, 1.02, 27.6], [-3.34, 4.84, 27.38], [-0.55, 1.08, 27.47], [-2.77, 4.01, 28.98], [-5.32, 1.72, 29.18], [-0.86, 3.83, 29.35], [-3.37, 2.2, 29.29], [-10.79, 4.96, 7.67], [-8.06, 0.89, 7.67], [-8.73, 4.76, 7.57], [-6.01, 1.09, 7.56], [-8.17, 3.87, 9.18], [-10.9, 1.98, 9.18], [-6.23, 3.75, 9.17], [-8.95, 2.1, 9.17], [-10.9, 4.83, 10.88], [-8.17, 1.01, 10.88], [-8.72, 4.77, 10.88], [-6.0, 1.08, 10.88], [-8.17, 3.86, 12.54], [-10.89, 1.99, 12.54], [-6.22, 3.76, 12.54], [-8.95, 2.09, 12.54], [-10.9, 4.84, 14.21], [-8.17, 1.01, 14.21], [-8.73, 4.77, 14.21], [-6.0, 1.08, 14.21], [-8.17, 3.86, 15.88], [-10.89, 1.99, 15.88], [-6.22, 3.76, 15.88], [-8.95, 2.09, 15.88], [-10.9, 4.84, 17.55], [-8.17, 1.01, 17.55], [-8.73, 4.77, 17.55], [-6.0, 1.08, 17.55], [-8.17, 3.86, 19.22], [-10.89, 1.99, 19.22], [-6.22, 3.76, 19.22], [-8.95, 2.09, 19.22], [-10.9, 4.84, 20.89], [-8.17, 1.01, 20.89], [-8.73, 4.77, 20.89], [-6.0, 1.08, 20.89], [-8.17, 3.86, 22.57], [-10.89, 1.99, 22.57], [-6.22, 3.76, 22.57], [-8.95, 2.09, 22.57], [-10.9, 4.84, 24.24], [-8.17, 1.01, 24.24], [-8.73, 4.77, 24.24], [-6.0, 1.08, 24.24], [-8.16, 3.85, 25.87], [-10.87, 2.01, 25.87], [-6.22, 3.74, 25.94], [-8.92, 2.07, 25.95], [-0.0, 4.85, 27.67], [-8.16, 1.02, 27.67], [-8.73, 4.8, 27.48], [-6.0, 0.98, 27.52], [-8.24, 3.93, 29.11], [-0.11, 1.95, 29.14], [-6.27, 3.5, 29.33], [-9.03, 2.15, 29.32], [-7.13, 1.95, 52.9], [-6.35, 0.64, 51.76], [-8.73, 1.96, 51.79], [-6.35, 3.27, 51.76], [-9.01, 4.88, 51.18], [-8.04, 3.44, 50.9], [-5.31, 1.96, 50.9], [-8.04, 0.48, 50.9], [-5.31, 4.88, 51.42], [-5.3, 1.96, 49.04], [-8.01, 3.42, 49.04], [-5.28, 4.89, 49.21], [-8.01, 0.5, 49.04], [-7.05, 4.88, 48.47], [-9.8, 0.51, 48.47], [-7.07, 1.96, 48.43], [-9.8, 3.41, 48.47], [-9.76, 0.5, 46.57], [-7.04, 4.88, 46.57], [-9.76, 3.42, 46.57], [-7.04, 1.96, 46.57], [-6.1, 0.5, 45.93], [-8.83, 1.96, 45.93], [-6.1, 3.42, 45.93], [-8.83, 4.88, 45.93], [-8.86, 1.96, 44.05], [-6.13, 0.5, 44.05], [-8.86, 4.88, 44.05], [-6.13, 3.42, 44.05], [-5.2, 1.96, 43.41], [-7.92, 3.42, 43.41], [-5.2, 4.88, 43.41], [-7.92, 0.5, 43.41], [-7.95, 3.42, 41.53], [-5.22, 1.96, 41.53], [-7.95, 0.5, 41.53], [-5.22, 4.88, 41.53], [-9.74, 0.5, 40.89], [-7.01, 4.88, 40.89], [-9.74, 3.42, 40.89], [-7.01, 1.96, 40.89], [-7.04, 4.88, 39.01], [-4.32, 3.42, 39.01], [-7.04, 1.96, 39.01], [-4.32, 0.5, 39.01], [-8.83, 1.96, 38.37], [-6.1, 0.5, 38.37], [-8.83, 4.88, 38.37], [-6.1, 3.42, 38.37], [-6.13, 0.5, 36.49], [-8.86, 1.96, 36.49], [-6.13, 3.42, 36.49], [-8.86, 4.88, 36.49], [-7.91, 3.42, 35.88], [-5.19, 1.96, 35.84], [-7.92, 0.5, 35.87], [-5.18, 4.89, 35.84], [-5.16, 1.97, 33.94], [-7.88, 3.42, 34.01], [-5.16, 4.91, 33.96], [-7.9, 0.5, 34.01], [-6.96, 4.89, 33.41], [-4.22, 3.45, 33.33], [-6.96, 1.96, 33.35], [-4.24, 0.51, 33.22], [-9.68, 0.45, 31.41], [-7.06, 5.03, 31.56], [-4.06, 0.57, 31.28], [-6.98, 1.83, 31.48], [-8.78, 1.95, 30.8], [-6.02, 3.55, 30.84], [-8.79, 4.8, 30.84], [-1.68, 4.88, 52.9], [-0.9, 3.57, 51.76], [-3.28, 4.88, 51.79], [-0.9, 0.35, 51.76], [-3.56, 1.96, 51.18], [-2.59, 0.51, 50.9], [-10.76, 4.88, 50.9], [-2.59, 3.4, 50.9], [-10.76, 1.96, 51.42], [-10.75, 4.88, 49.04], [-2.56, 0.49, 49.04], [-10.73, 1.96, 49.21], [-2.56, 3.43, 49.04], [-1.6, 1.96, 48.47], [-4.35, 3.44, 48.47], [-1.62, 4.88, 48.43], [-4.35, 0.48, 48.47], [-4.32, 3.42, 46.57], [-1.59, 1.96, 46.57], [-4.32, 0.5, 46.57], [-1.59, 4.88, 46.57], [-0.66, 3.42, 45.93], [-3.38, 4.88, 45.93], [-0.66, 0.5, 45.93], [-3.38, 1.96, 45.93], [-3.41, 4.88, 44.05], [-0.68, 3.42, 44.05], [-3.41, 1.96, 44.05], [-0.68, 0.5, 44.05], [-10.65, 4.88, 43.41], [-2.47, 0.5, 43.41], [-10.65, 1.96, 43.41], [-2.47, 3.42, 43.41], [-2.5, 0.5, 41.53], [-10.67, 4.88, 41.53], [-2.5, 3.42, 41.53], [-10.67, 1.96, 41.53], [-4.29, 3.42, 40.89], [-1.56, 1.96, 40.89], [-4.29, 0.5, 40.89], [-1.56, 4.88, 40.89], [-1.59, 1.96, 39.01], [-9.76, 0.5, 39.01], [-1.59, 4.88, 39.01], [-9.76, 3.42, 39.01], [-3.38, 4.88, 38.37], [-0.66, 3.42, 38.37], [-3.38, 1.96, 38.37], [-0.66, 0.5, 38.37], [-0.68, 3.42, 36.49], [-3.41, 4.88, 36.49], [-0.68, 0.5, 36.49], [-3.41, 1.96, 36.49], [-2.47, 0.49, 35.82], [-10.64, 4.89, 35.85], [-2.46, 3.43, 35.85], [-10.64, 1.95, 35.87], [-10.63, 4.89, 33.97], [-2.43, 0.47, 33.9], [-10.61, 1.93, 34.01], [-2.42, 3.45, 33.95], [-1.49, 1.97, 33.38], [-9.66, 0.49, 33.32], [-1.46, 4.87, 33.22], [-9.66, 3.4, 33.44], [-4.19, 3.53, 31.47], [-1.37, 2.04, 31.55], [-9.69, 3.38, 31.61], [-1.34, 4.83, 31.12], [-3.2, 4.9, 30.72], [-0.49, 0.64, 30.74], [-3.14, 2.1, 30.79]], "largest_force_eV_per_A": 0.085}, "notes_on_the_results": {"warnings": ["The slab of SiC carries a field, by which its levels are put 0.31 eV higher at the interface than in its middle. The values are less sure for that.", "Alone, the slab of SiC has states deep in its gap, as a face that isn't fully reconstructed does. Its bare levels, the dipole and the work may therefore be far from a real surface's, and so may the line-up where the crystals hardly bond."]}, "run_times": ["structure search with the learned potential PET-MAD and D3 (256 atoms): 728 s on 16 vCPUs (Intel Xeon).", "r²SCAN+rVV10 potentials and edges of a bulk crystal in our DFT code, 2 runs (2 to 8 atoms): 4 to 6 s each on 16 vCPUs (AMD EPYC, Intel Xeon).", "HSE06 band edges of a bulk crystal in our DFT code, 2 runs (2 to 8 atoms): 8 to 22 s each on 16 vCPUs (AMD EPYC, Intel Xeon).", "r²SCAN+rVV10 relaxation of a slab in our DFT code, 7 runs (112 to 256 atoms): 125 to 1,932 s each on 16 vCPUs (AMD EPYC, Intel Xeon).", "r²SCAN+rVV10 single point of a slab in our DFT code, 7 runs (112 to 256 atoms): 39 to 352 s each on 16 vCPUs (AMD EPYC, Intel Xeon)."]}